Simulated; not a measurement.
{"material": "P6₃/mmc Hf(0001) on I4mm BaSrTi₂O₆(100) [perovskite (110)]", "family": "metals on semiconductors and insulators", "design": {"substrate": "BaSrTi2O6", "film": "Hf", "fit": 1}, "method": "One abrupt interface between two stoichiometric slabs in vacuum, at 0 K, with the film strained to the substrate. Indices are on the axes of each space group's standard setting. Each crystal was relaxed beforehand in r²SCAN+rVV10 in VASP. The learned potential PET-MAD ranked its faces and endings, and with D3 chose the arrangement, and but for magnetic metals and some other magnets set the film's thinning and inner displacements and each slab's far face, which DFT holds as they are. r²SCAN+rVV10 in our DFT code (PAW, 480 eV, dipole correction) relaxed up to 6 Å on each side of the interface, and the same atoms of each slab alone, for up to three pairs of endings. The values are those of the pair with the highest work of separation less the cost of its two cuts, which is the potential's less what the bare slabs gain in DFT. Band edges are those of the unstrained bulk crystals in HSE06, plus any spin–orbit shift from r²SCAN in VASP, lined up by the atoms' potentials in each slab's middle, and followed to the interface along any field there.", "check_against_measurements": {"summary": "The barriers were compared with published measurements on 249 pairs, whatever face was measured and with a pair's two barriers related by its measured gap, and were 0.45 eV off for electrons and 0.53 for holes (root mean square), with the largest misses on wide gaps. Their differences between two substrates under one metal beat predicting none, though for electrons only narrowly without the gaps of over 5 eV, but those between two metals on one substrate didn't: they were 0.44 eV off against 0.38, though 70% of those measured at 0.2 eV or more had the right sign. The works were compared with those of 62 pairs, mostly from liquid drops on ceramics or glass and then raised by 28% (the median by which the solid metals' calculated surface energies exceed their liquids' measured surface tensions), and were 0.76 J/m² too high on average, most of all on nitrides, SiC and diamond, and their differences were worse than predicting none (1.04 against 0.54 J/m²). The dipole is unchecked. Where two metals' barriers were calculated to differ by 0.65 eV or more, the measured difference was typically a third of that, so a ranking of metals is the calculation's, and may not hold in real contacts. The 25 electron barriers that were calculated at 0.6 eV or less, with 1.5 eV or more for holes, were 0.5 eV too low on average. About a fifth of the library was added after this comparison: most of its magnets, ordered alloys and semimetals, every crystal of over 24 atoms, and those with Pr, Nd or a noble gas. Eleven electron barriers with those metals, seven of them Cr's, were then 0.77 eV off, or 0.43 without Cr on BN, which was 2.2 eV too low. Three more were stopped unfinished.", "properties": {"electron barrier": {"bar": "missed, with an error in a change of substrate of 0.63 eV, against a bar of 0.40 and 1.31 for predicting no change", "least_change_taken_as_resolved": "0.65 eV"}, "hole barrier": {"bar": "missed, with an error in a change of substrate of 0.80 eV, against a bar of 0.40 and 1.71 for predicting no change", "least_change_taken_as_resolved": "0.8 eV"}}, "failed": {"a barrier's change between two metals on one substrate": "an error of 0.44 eV, against a bar of 0.40 and 0.38 for predicting no change", "work of separation": "an error in a change of 1.04 J/m², against a bar of 0.45 and 0.54 for predicting no change"}}, "known_limit": "Against measurements of liquid metals on crystals with a gap, this method's works of separation did worse than predicting no change. They are those of ideal, clean faces, and can be many times the measured ones, above all on diamond, SiC and nitrides. Our DFT code often warns that a k-mesh, which is shifted off Γ, lacks the crystal's symmetry. For 107 bulk crystals with that warning, the HSE06 gaps were within 0.1 eV of VASP's. Its effect on the slabs is untested.", "warnings": ["BaSrTi₂O₆ is a small ordered cell, which stands for a crystal whose mixed atoms are usually disordered. Its gap and band edges may differ from a random one's by a few tenths of an eV.", "Nothing tests how far the two crystals would react in time, or whether this interface could be grown. Other faces, endings or oxygen contents can give very different values."], "caution": "Some of these results are doubtful; see the notes after them.", "substrate": {"formula": "BaSrTi2O6", "space_group": "I4mm", "lattice_lengths_A": [5.577, 5.577, 7.928], "face": "(100)", "cells_in_the_ending": 1, "outer_planes_before_relaxing": "O₂, BaSrTi₂O₂ at 1.4 Å, O₄ at 2.8 Å (the cut goes through a plane of O₄, and leaves it partly filled, with O₂)", "on_the_relaxed_bare_face": "each element's outermost atom lies at a depth of 0.0 Å for O, 0.9 Å for Ba, 1.1 Å for Sr and 1.2 Å for Ti", "hse06_gap_eV": 3.31, "r2scan_rvv10_gap_without_spin_orbit_coupling_eV": 2.23, "spin_orbit_coupling_included": true, "bare_ionisation_energy_eV": 7.02, "bare_electron_affinity_eV": 3.72}, "film": {"formula": "Hf", "space_group": "P6_3/mmc", "lattice_lengths_A": [3.183, 3.183, 5.022], "face": "(0001)", "cells_in_the_ending": 1, "outer_planes_before_relaxing": "Hf, Hf at 2.5 Å", "note": "The lattice lengths are the unstrained crystal's, and the bare levels the strained film's.", "bare_work_function_eV": 4.59}, "fit": "10 cells of Hf(0001) on 2 of BaSrTi₂O₆(100), with [1-100] along [010], in 88.4 Å² and 190 atoms; the film is strained by +1.2% and −0.4% in the plane and −0.1% along its normal", "values": {"electron_barrier_eV": 0.03, "hole_barrier_eV": 3.27, "work_of_separation_J_per_m2": 2.75, "shortest_distance_across_A": 2.09, "interface_dipole_eV": 0.85}, "standard_errors": {"electron_barrier_eV": 0.2, "hole_barrier_eV": 0.2, "interface_dipole_eV": 0.2}, "definitions": {"electron_barrier_eV": "The substrate's conduction edge less the Fermi level.", "hole_barrier_eV": "The Fermi level less the substrate's valence edge.", "work_of_separation_J_per_m2": "The energy to part the interface into two relaxed slabs, with the film still strained.", "shortest_distance_across_A": "The shortest distance between an atom of the substrate and one of the film.", "interface_dipole_eV": "How far joining raises the film's levels against the substrate's, from where a common vacuum level puts them.", "standard_errors": "Rough allowances for tied endings, a field in a slab, charge in r²SCAN's bands or a semimetal's gap on the k-mesh. They aren't statistical, and leave out the method's own error."}, "search": ["the learned potential PET-MAD, with D3's dispersion, relaxed 32 placings, and has a work of separation of 2.88 J/m² for this one", "BaSrTi₂O₆ ends, before relaxing and in one cell of its face, in O₂, BaSrTi₂O₂ at 1.4 Å, O₄ at 2.8 Å (the cut goes through a plane of O₄, and leaves it partly filled, with O₂)", "Hf ends, before relaxing and in one cell of its face, in Hf, Hf at 2.5 Å", "BaSrTi₂O₆'s indices are on its ordered cell's axes, and its (100) is the (110) face of its parent perovskite"], "other_endings": [], "bonding": "shortest distance across 2.09 Å (Hf–O, the film's atom first); contacts within 1.17 times their covalent radii and 0.7 Å of both atoms' shortest: Hf–O 17.0 per nm² at 2.09–2.37 Å", "structure": {"cell_A": [[5.577, 0.0, 0.0], [0.0, 15.856, 0.0], [0.0, 0.0, 44.8]], "symbols": "O O Ba Sr Ti Ti O O O O O O Ba Sr Ti Ti O O O O O O Ba Sr Ti Ti O O O O O O Ba Sr Ti Ti O O O O O O Ba Sr Ti Ti O O O O O O Ba Sr Ti Ti O O O O O O Ba Sr Ti Ti O O O O O O Ba Sr Ti Ti O O O O O O Ba Sr Ti Ti O O O O O O Ba Sr Ti Ti O O O O O O Ba Sr Ti Ti O O O O O O Ba Sr Ti Ti O O O O O O Ba Sr Ti Ti O O O O O O Ba Sr Ti Ti O O O O Hf Hf Hf Hf Hf Hf Hf Hf Hf Hf Hf Hf Hf Hf Hf Hf Hf Hf Hf Hf Hf Hf Hf Hf Hf Hf Hf Hf Hf Hf Hf Hf Hf Hf Hf Hf Hf Hf Hf Hf Hf Hf Hf Hf Hf Hf Hf Hf Hf Hf", "substrate_atoms": 140, "positions_from_the_learned_potential_A": [[1.21, 2.05, 7.04], [4.34, 5.78, 7.04], [5.57, 7.88, 7.96], [5.55, 3.92, 8.21], [3.04, 5.9, 8.21], [2.51, 1.96, 8.2], [2.77, 7.87, 8.09], [2.8, 3.89, 8.2], [4.06, 5.95, 9.7], [1.21, 5.86, 9.4], [1.5, 1.87, 9.69], [4.34, 1.91, 9.42], [2.77, 3.93, 10.97], [2.8, 7.92, 10.96], [5.52, 1.98, 10.93], [0.05, 5.98, 10.92], [5.57, 3.87, 10.92], [0.02, 7.84, 10.93], [1.4, 1.91, 12.33], [4.18, 1.91, 12.33], [4.19, 5.87, 12.34], [1.39, 5.87, 12.34], [0.0, 7.89, 13.73], [0.0, 3.95, 13.73], [2.79, 5.95, 13.73], [2.79, 1.98, 13.73], [2.79, 7.84, 13.73], [2.79, 3.88, 13.73], [4.19, 5.87, 15.12], [1.39, 5.87, 15.12], [1.4, 1.91, 15.13], [4.18, 1.91, 15.13], [2.79, 3.93, 16.52], [2.79, 7.92, 16.52], [0.0, 1.98, 16.52], [0.0, 5.95, 16.52], [0.0, 3.88, 16.52], [0.0, 7.84, 16.52], [1.4, 1.91, 17.91], [4.18, 1.91, 17.91], [4.19, 5.87, 17.91], [1.39, 5.87, 17.91], [0.0, 7.89, 19.3], [0.0, 3.95, 19.3], [2.79, 5.95, 19.3], [2.79, 1.98, 19.3], [2.79, 7.84, 19.3], [2.79, 3.88, 19.3], [4.16, 5.89, 20.74], [1.4, 5.89, 20.71], [1.42, 1.88, 20.78], [4.18, 1.89, 20.76], [2.8, 3.91, 22.03], [2.78, 7.9, 21.96], [5.57, 1.91, 22.07], [0.02, 5.9, 22.02], [0.02, 3.9, 22.09], [5.57, 7.88, 22.1], [1.38, 1.94, 23.64], [4.2, 1.99, 23.61], [4.24, 5.86, 23.55], [1.4, 5.9, 23.49], [0.03, 7.84, 24.76], [0.03, 3.96, 24.66], [2.83, 5.92, 24.74], [2.79, 2.06, 24.85], [2.79, 7.83, 24.99], [2.69, 4.02, 25.02], [1.63, 6.0, 26.45], [4.2, 2.58, 26.49], [1.21, 9.98, 7.04], [4.34, 13.71, 7.04], [5.57, 15.81, 7.96], [5.55, 11.84, 8.21], [3.04, 13.82, 8.21], [2.51, 9.89, 8.2], [2.77, 15.79, 8.09], [2.8, 11.82, 8.2], [4.06, 13.88, 9.7], [1.21, 13.79, 9.4], [1.5, 9.79, 9.69], [4.34, 9.83, 9.42], [2.77, 11.86, 10.97], [2.8, 15.84, 10.96], [5.52, 9.91, 10.93], [0.05, 13.91, 10.92], [5.57, 11.8, 10.92], [0.02, 15.77, 10.93], [1.4, 9.84, 12.33], [4.18, 9.84, 12.33], [4.19, 13.8, 12.34], [1.39, 13.8, 12.34], [0.0, 15.82, 13.73], [0.0, 11.88, 13.73], [2.79, 13.88, 13.73], [2.79, 9.91, 13.73], [2.79, 15.77, 13.73], [2.79, 11.81, 13.73], [4.19, 13.8, 15.12], [1.39, 13.8, 15.12], [1.4, 9.84, 15.13], [4.18, 9.84, 15.13], [2.79, 11.86, 16.52], [2.79, 15.85, 16.52], [0.0, 9.91, 16.52], [0.0, 13.88, 16.52], [0.0, 11.81, 16.52], [0.0, 15.77, 16.52], [1.4, 9.84, 17.91], [4.18, 9.84, 17.91], [4.19, 13.8, 17.91], [1.39, 13.8, 17.91], [0.0, 15.82, 19.3], [0.0, 11.88, 19.3], [2.79, 13.88, 19.3], [2.79, 9.91, 19.3], [2.79, 15.77, 19.3], [2.79, 11.81, 19.3], [4.16, 13.85, 20.83], [1.39, 13.85, 20.81], [1.41, 9.86, 20.76], [4.17, 9.86, 20.74], [2.79, 11.86, 22.09], [2.79, 15.79, 22.02], [5.56, 9.85, 22.05], [0.03, 13.84, 22.14], [5.57, 11.86, 22.17], [5.56, 15.8, 22.24], [1.38, 9.86, 23.61], [4.2, 9.87, 23.58], [4.14, 13.79, 23.85], [1.35, 13.8, 23.74], [5.57, 15.83, 24.93], [5.56, 11.75, 24.69], [2.78, 13.58, 25.11], [2.76, 9.77, 24.84], [2.81, 0.33, 25.56], [2.76, 11.7, 25.23], [1.28, 13.99, 26.72], [4.13, 9.43, 26.48], [3.0, 10.8, 37.76], [2.05, 9.21, 35.34], [3.01, 10.8, 32.79], [2.08, 9.21, 30.15], [3.0, 10.92, 27.53], [3.0, 13.97, 37.76], [2.05, 12.38, 35.34], [3.01, 13.97, 32.79], [2.05, 12.32, 30.26], [3.04, 14.0, 28.02], [0.21, 12.38, 37.76], [4.84, 10.8, 35.34], [0.22, 12.39, 32.79], [4.79, 10.84, 30.24], [0.22, 12.5, 27.92], [3.0, 1.29, 37.76], [2.05, 15.56, 35.34], [3.01, 1.29, 32.79], [2.08, 15.62, 30.32], [2.99, 1.19, 27.63], [0.21, 15.56, 37.76], [4.84, 13.97, 35.34], [0.22, 15.56, 32.79], [4.91, 13.95, 30.39], [0.25, 15.47, 28.06], [3.0, 4.46, 37.76], [2.05, 2.87, 35.34], [3.01, 4.46, 32.79], [2.08, 2.89, 30.19], [2.93, 4.3, 27.2], [0.21, 2.87, 37.76], [4.84, 1.29, 35.34], [0.22, 2.87, 32.79], [4.79, 1.26, 30.31], [0.18, 2.73, 27.88], [3.0, 7.63, 37.76], [2.05, 6.04, 35.34], [3.01, 7.63, 32.79], [2.03, 6.04, 30.2], [2.93, 7.69, 27.24], [0.21, 6.04, 37.76], [4.84, 4.46, 35.34], [0.22, 6.05, 32.79], [4.77, 4.45, 30.21], [0.03, 5.97, 27.78], [0.21, 9.21, 37.76], [4.84, 7.63, 35.34], [0.22, 9.22, 32.79], [4.79, 7.65, 30.17], [0.21, 9.39, 27.8]], "relaxed_positions_A": [[1.21, 2.05, 7.04], [4.34, 5.78, 7.04], [5.57, 7.88, 7.96], [5.55, 3.92, 8.21], [3.04, 5.9, 8.21], [2.51, 1.96, 8.2], [2.77, 7.87, 8.09], [2.8, 3.89, 8.2], [4.06, 5.95, 9.7], [1.21, 5.86, 9.4], [1.5, 1.87, 9.69], [4.34, 1.91, 9.42], [2.77, 3.93, 10.97], [2.8, 7.92, 10.96], [5.52, 1.98, 10.93], [0.05, 5.98, 10.92], [5.57, 3.87, 10.92], [0.02, 7.84, 10.93], [1.4, 1.91, 12.33], [4.18, 1.91, 12.33], [4.19, 5.87, 12.34], [1.39, 5.87, 12.34], [0.0, 7.89, 13.73], [0.0, 3.95, 13.73], [2.79, 5.95, 13.73], [2.79, 1.98, 13.73], [2.79, 7.84, 13.73], [2.79, 3.88, 13.73], [4.19, 5.87, 15.12], [1.39, 5.87, 15.12], [1.4, 1.91, 15.13], [4.18, 1.91, 15.13], [2.79, 3.93, 16.52], [2.79, 7.92, 16.52], [0.0, 1.98, 16.52], [0.0, 5.95, 16.52], [0.0, 3.88, 16.52], [0.0, 7.84, 16.52], [1.4, 1.91, 17.91], [4.18, 1.91, 17.91], [4.19, 5.87, 17.91], [1.39, 5.87, 17.91], [0.0, 7.89, 19.3], [0.0, 3.95, 19.3], [2.79, 5.95, 19.3], [2.79, 1.98, 19.3], [2.79, 7.84, 19.3], [2.79, 3.88, 19.3], [4.16, 5.9, 20.74], [1.41, 5.9, 20.74], [1.41, 1.9, 20.78], [4.17, 1.9, 20.77], [2.79, 3.91, 22.04], [2.79, 7.91, 21.95], [5.57, 1.92, 22.06], [-0.0, 5.91, 22.02], [0.0, 3.91, 22.1], [5.56, 7.87, 22.12], [1.4, 1.96, 23.66], [4.21, 1.99, 23.64], [4.2, 5.89, 23.57], [1.37, 5.89, 23.56], [0.02, 7.86, 24.78], [-0.0, 3.92, 24.65], [2.78, 5.91, 24.76], [2.79, 2.0, 24.87], [2.78, 7.83, 25.09], [2.73, 4.02, 25.1], [1.78, 5.97, 26.6], [4.14, 2.47, 26.53], [1.21, 9.98, 7.04], [4.34, 13.71, 7.04], [5.57, 15.81, 7.96], [5.55, 11.84, 8.21], [3.04, 13.82, 8.21], [2.51, 9.89, 8.2], [2.77, 15.79, 8.09], [2.8, 11.82, 8.2], [4.06, 13.88, 9.7], [1.21, 13.79, 9.4], [1.5, 9.79, 9.69], [4.34, 9.83, 9.42], [2.77, 11.86, 10.97], [2.8, 15.84, 10.96], [5.52, 9.91, 10.93], [0.05, 13.91, 10.92], [5.57, 11.8, 10.92], [0.02, 15.77, 10.93], [1.4, 9.84, 12.33], [4.18, 9.84, 12.33], [4.19, 13.8, 12.34], [1.39, 13.8, 12.34], [0.0, 15.82, 13.73], [0.0, 11.88, 13.73], [2.79, 13.88, 13.73], [2.79, 9.91, 13.73], [2.79, 15.77, 13.73], [2.79, 11.81, 13.73], [4.19, 13.8, 15.12], [1.39, 13.8, 15.12], [1.4, 9.84, 15.13], [4.18, 9.84, 15.13], [2.79, 11.86, 16.52], [2.79, 15.85, 16.52], [0.0, 9.91, 16.52], [0.0, 13.88, 16.52], [0.0, 11.81, 16.52], [0.0, 15.77, 16.52], [1.4, 9.84, 17.91], [4.18, 9.84, 17.91], [4.19, 13.8, 17.91], [1.39, 13.8, 17.91], [0.0, 15.82, 19.3], [0.0, 11.88, 19.3], [2.79, 13.88, 19.3], [2.79, 9.91, 19.3], [2.79, 15.77, 19.3], [2.79, 11.81, 19.3], [4.16, 13.85, 20.81], [1.4, 13.85, 20.8], [1.41, 9.85, 20.77], [4.17, 9.86, 20.77], [2.79, 11.86, 22.09], [2.79, 15.8, 21.98], [5.58, 9.86, 22.07], [0.01, 13.84, 22.11], [5.58, 11.86, 22.16], [5.56, 15.82, 22.21], [1.41, 9.84, 23.62], [4.23, 9.87, 23.65], [4.14, 13.84, 23.77], [1.36, 13.85, 23.72], [5.58, 15.82, 24.89], [5.59, 11.82, 24.68], [2.77, 13.67, 25.01], [2.8, 9.83, 24.87], [2.81, 0.23, 25.5], [2.79, 11.78, 25.1], [1.38, 13.83, 26.72], [4.06, 9.41, 26.58], [2.98, 10.69, 37.76], [2.03, 9.1, 35.34], [2.99, 10.69, 32.79], [2.05, 9.06, 30.21], [2.97, 10.76, 27.82], [2.98, 13.86, 37.76], [2.03, 12.27, 35.34], [2.99, 13.86, 32.79], [2.04, 12.24, 30.32], [3.09, 13.86, 28.04], [0.19, 12.27, 37.76], [4.82, 10.69, 35.34], [0.2, 12.28, 32.79], [4.79, 10.71, 30.3], [0.26, 12.39, 27.98], [2.98, 1.17, 37.76], [2.03, 15.44, 35.34], [2.99, 1.18, 32.79], [2.07, 15.5, 30.32], [2.94, 1.09, 27.7], [0.19, 15.44, 37.76], [4.82, 13.86, 35.34], [0.2, 15.45, 32.79], [4.9, 13.85, 30.38], [0.26, 15.35, 28.05], [2.98, 4.35, 37.76], [2.03, 2.76, 35.34], [2.99, 4.35, 32.79], [2.05, 2.8, 30.2], [2.97, 4.21, 27.29], [0.19, 2.76, 37.76], [4.82, 1.17, 35.34], [0.2, 2.76, 32.79], [4.79, 1.17, 30.32], [0.16, 2.63, 27.86], [2.98, 7.52, 37.76], [2.03, 5.93, 35.34], [2.99, 7.52, 32.79], [2.06, 5.93, 30.27], [2.98, 7.63, 27.35], [0.19, 5.93, 37.76], [4.82, 4.35, 35.34], [0.2, 5.94, 32.79], [4.75, 4.3, 30.24], [0.1, 5.88, 27.86], [0.19, 9.1, 37.76], [4.82, 7.52, 35.34], [0.2, 9.11, 32.79], [4.76, 7.56, 30.22], [0.17, 9.28, 27.85]], "largest_force_eV_per_A": 0.038}, "notes_on_the_results": {"warnings": ["BaSrTi₂O₆'s bare levels, and so the dipole, are those of its partly filled plane, and may be far from a real surface's. So may the line-up, where the crystals hardly bond.", "The Fermi level has reached r²SCAN's own conduction band, whose carriers hold it back, so the barriers are less sure. The edges are read just behind the relaxed atoms."]}, "run_times": ["structure search with the learned potential PET-MAD and D3 (190 atoms): 486 s on 16 vCPUs (AMD EPYC).", "r²SCAN+rVV10 potentials and edges of a bulk crystal in our DFT code (10 atoms): 10 s on 16 vCPUs (AMD EPYC).", "HSE06 band edges of a bulk crystal in our DFT code (10 atoms): 11 s on 16 vCPUs (AMD EPYC).", "r²SCAN+rVV10 relaxation of a slab in our DFT code, 3 runs (50 to 190 atoms): 226 to 2,998 s each on 16 vCPUs (AMD EPYC, Intel Xeon).", "r²SCAN+rVV10 single point of a slab in our DFT code, 3 runs (50 to 190 atoms): 96 to 650 s each on 16 vCPUs (AMD EPYC)."]}